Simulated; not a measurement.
{"subject": "a clean grain boundary", "material": "MoSi2 (C11b)", "boundary": "(321) twin boundary", "method": "Plane-wave PAW DFT in our DFT code, at 0 K, without vibrations or spin–orbit coupling. The cell is a periodic bicrystal of 84 atoms, with two equivalent boundaries about 13 Å apart. r²SCAN relaxed its atoms (to 0.01 eV/Å, from a shaken start in place of the program's test for saddles) and its third vector, with the other two held at r²SCAN's bulk lattice. The boundary's energy is the bicrystal's excess over the perfect crystal, on the same k-points in the plane. The work of separation is the energy to part one boundary into two faces in the same repeat, so it has no plastic work and no larger reconstruction. The faces are as the cut leaves them, and may keep part of the boundary. r²SCAN relaxed the faces on a coarser mesh, and their energy is on the bicrystal's. The values in PBEsol and RPBE are single points on r²SCAN's structures, scaled evenly to each method's own bulk volume. The bicrystal's mesh has 72 k-points, a Gaussian smearing of 0.15 eV is extrapolated to none, and the smooth cutoff's middle is 450 eV in r²SCAN, 450 eV in PBEsol and 450 eV in RPBE. The search for lower electronic states was on for these energies.", "search": "Potentials only proposed the structures. 844 trials, many with annealing, varied the grains' slide and the boundary's number of atoms, in repeats of up to 2 coincidence cells, at the crystal's own composition. Most ran on the learned potential NEP89, and the learned potential PET-MAD ranked the best. The first two searches, which were independent, ended on the same energy. r²SCAN relaxed 5 candidates, and this is the lowest that ended soundly, or the simplest within 0.003 J/m² plus 0.7% of it. The cut is the weakest that the potential found among 76 flat and wavy ones.", "lab_check": "Our energies of conducting compounds' boundaries have no lab check, as we found no usable measurement.", "our_tests": "These are of samples from all our crystals. Of 62 boundaries searched again, about three times as long and from other seeds, 4 fell by 3 to 5% in energy and no other by over 1%. In 30, grains 1.7 times as thick changed the energy by 1.3% on average (at most 6.5%), and the excess volume by 0.03 Å (10% of its mean). Relaxing 13 again, with no symmetry and the program's own tolerances and test for saddles, left 12 within 0.5%, while one grain of the other transformed. On six, VASP's r²SCAN was within 3% of our DFT code's in the work of separation, and in the energy within 4%, or 0.003 J/m² for a twin of 0.02.", "doubts": ["Its work of separation is an upper bound, as a larger repeat or a further search may find a weaker cut."], "geometry": {"relation": "The upper grain is the lower one turned by 180° about the boundary's normal.", "disorientation_deg": 26, "lower_grain's_directions": {"x": "[1-1-1]"}, "r²SCAN_lattice_constants_A": [3.202, 3.202, 7.818], "in_series": ["twins by 180° about the boundary's normal"]}, "boundary_energy_J_m2": {"r²SCAN": 1.586, "PBEsol": 1.575, "RPBE": 1.41}, "work_of_separation_J_m2": {"r²SCAN": 3.18, "PBEsol": 3.56, "RPBE": 2.77}, "agreement": "The methods agree on the sign of the boundary's energy, and span 11% of r²SCAN's value. The methods agree on the sign of the work of separation, and span 25% of r²SCAN's value.", "r²SCAN_form": {"about": "A bond joins unlike atoms within 3.28 Å, so any between like atoms go uncounted. An atom is disturbed if its nearest shells, of twelve or more atoms, lie, as a root mean square, over a tenth of the shortest bond from their places in either grain. A hole's radius is the distance from its middle to the nearest nucleus. Counts are for one boundary.", "excess_volume_A3_per_A2": 0.24, "repeat_in_coincidence_cells": 1, "repeat's_area_A2": 45.4, "the_boundary's_plane_is": "no mirror or glide plane", "disturbed_atoms_per_nm2": 39.6, "net_bonds_missing_per_nm2": 11.0, "bonds_cut_in_separation_per_nm2": 15.4, "shortest_distances_A": {"bicrystal": {"Mo–Mo": 3.1, "Mo–Si": 2.39, "Si–Si": 2.35}, "bulk": {"Mo–Mo": 3.2, "Mo–Si": 2.6, "Si–Si": 2.58}}, "roomiest_hole's_radius_A": {"bicrystal": 2.29, "bulk": 1.73}}, "r²SCAN_sites": {"about": "The 12 most disturbed of the boundary's unlike sites, and then the bulk's.", "columns": ["element", "height_over_the_boundary_A", "in_each_repeat", "bonds", "shortest_bond_A", "mean_bond_A", "voronoi_volume_A3", "bader_charge_e"], "rows": [["Si", 0.5, 1, 4, 2.39, 2.46, 12.8, -0.15], ["Si", -0.65, 1, 4, 2.45, 2.55, 14.5, -0.1], ["Mo", 0.43, 1, 9, 2.45, 2.56, 13.3, 0.1], ["Mo", -0.73, 1, 9, 2.53, 2.62, 14.9, 0.31], ["Si", -1.85, 1, 5, 2.54, 2.62, 14.7, -0.08], ["Si", 0.41, 1, 5, 2.5, 2.67, 14.6, -0.06], ["Si", -1.33, 1, 5, 2.45, 2.6, 14.3, -0.02], ["Mo", 1.34, 1, 9, 2.45, 2.56, 13.6, 0.11], ["Mo", -1.71, 1, 10, 2.39, 2.63, 13.5, 0.22], ["Si", 1.5, 1, 5, 2.55, 2.63, 13.5, -0.15], ["Si", 0.96, 1, 4, 2.51, 2.59, 14.7, -0.01], ["Si", 1.7, 1, 5, 2.6, 2.66, 14.8, -0.11], ["Mo", "bulk", null, 10, 2.6, 2.61, 13.3, 0.16], ["Si", "bulk", null, 5, 2.6, 2.61, 13.4, -0.08]]}, "r²SCAN_other_forms": [{"repeat_in_coincidence_cells": 2, "boundary_energy_J_m2": 1.704, "excess_volume_A3_per_A2": 0.25}, {"repeat_in_coincidence_cells": 2, "boundary_energy_J_m2": 1.753, "excess_volume_A3_per_A2": 0.25}], "r²SCAN_structure": {"about": "The relaxed bicrystal, in Cartesian Å. One boundary lies at z = 12.60, and the other at about 0.", "cell": [[4.517, 0.0, 0.0], [-1.156, 10.054, 0.0], [0.0, 0.0, 25.195]], "atoms": ["Si 0.57 6.25 0.41", "Mo 2.85 7.63 0.43", "Si 0.61 8.79 0.50", "Si 2.84 5.18 0.96", "Mo 0.54 3.93 1.34", "Si 2.84 2.67 1.50", "Si 0.59 1.33 1.70", "Mo 2.86 0.10 2.14", "Si -0.63 8.88 2.49", "Si 1.68 7.57 2.71", "Mo -0.58 6.34 3.05", "Si 1.68 5.06 3.29", "Si 3.95 3.80 3.60", "Mo 1.69 2.52 3.89", "Si 3.95 1.27 4.18", "Si 1.72 0.00 4.45", "Mo 2.79 8.77 4.78", "Si 0.53 7.48 5.07", "Si 2.82 6.22 5.34", "Mo 0.55 4.94 5.66", "Si 2.80 3.66 5.95", "Si 0.57 2.40 6.24", "Mo 2.83 1.12 6.54", "Si -0.60 9.91 6.83", "Si 1.68 8.64 7.12", "Mo -0.59 7.38 7.40", "Si 1.67 6.08 7.71", "Si 3.93 4.81 7.99", "Mo 1.68 3.54 8.30", "Si 3.95 2.28 8.62", "Si 1.69 1.01 8.91", "Mo 2.80 9.79 9.19", "Si 0.53 8.50 9.46", "Si 2.84 7.22 9.78", "Mo 0.56 5.98 9.94", "Si 2.79 4.72 10.35", "Si 0.51 3.56 10.75", "Mo 2.80 2.17 10.89", "Si 0.59 0.71 11.27", "Si 1.68 9.48 11.51", "Mo -0.59 8.31 11.87", "Si 1.65 6.95 11.94", "Si 2.79 3.81 13.00", "Mo 0.51 2.42 13.03", "Si 2.75 1.27 13.09", "Si 0.52 4.87 13.56", "Mo 2.82 6.12 13.93", "Si 0.52 7.39 14.10", "Si 2.77 8.73 14.29", "Mo 0.50 9.96 14.74", "Si 3.99 1.17 15.09", "Si 1.68 2.48 15.31", "Mo 3.94 3.72 15.65", "Si 1.68 5.00 15.89", "Si -0.59 6.26 16.20", "Mo 1.67 7.53 16.49", "Si -0.59 8.79 16.78", "Si 1.64 10.05 17.05", "Mo 0.57 1.28 17.37", "Si 2.83 2.57 17.67", "Si 0.55 3.84 17.94", "Mo 2.81 5.12 18.26", "Si 0.56 6.39 18.55", "Si 2.79 7.65 18.84", "Mo 0.54 8.93 19.14", "Si 3.96 0.15 19.42", "Si 1.68 1.41 19.72", "Mo 3.95 2.68 19.99", "Si 1.69 3.97 20.31", "Si -0.57 5.24 20.58", "Mo 1.68 6.52 20.90", "Si -0.59 7.78 21.21", "Si 1.67 9.04 21.50", "Mo 0.56 0.27 21.79", "Si 2.83 1.56 22.06", "Si 0.53 2.84 22.37", "Mo 2.81 4.08 22.54", "Si 0.57 5.33 22.95", "Si 2.85 6.49 23.34", "Mo 0.56 7.88 23.48", "Si 2.77 9.35 23.87", "Si 1.68 0.57 24.11", "Mo 3.95 1.75 24.47", "Si 1.71 3.11 24.54"]}, "run_times": ["search for the boundary's low forms, on the learned potential NEP89 (in LAMMPS) and the learned potential PET-MAD, 2 runs: 679 to 834 s each on 16 vCPUs (AMD EPYC).", "r²SCAN relaxation of the bulk, in our DFT code (3 atoms): 138 s on 16 vCPUs (AMD EPYC).", "r²SCAN relaxation of one form of the boundary, with single points of it and of the perfect crystal, in our DFT code, 3 runs (78 to 84 atoms): 212 to 326 s each on 16 vCPUs (AMD EPYC, Intel Xeon).", "r²SCAN relaxation of one form of the boundary, with single points of it and of the perfect crystal, in our DFT code, 2 runs (168 atoms): 377 to 385 s each on 32 vCPUs (AMD EPYC).", "r²SCAN single points of the bicrystal and the perfect crystal, in our DFT code (84 atoms): 593 s on 16 vCPUs (AMD EPYC).", "search for the weakest cut, on the learned potential PET-MAD (84 atoms): 93 s on 16 vCPUs (AMD EPYC).", "r²SCAN relaxation and single point of the cleaved cell, in our DFT code (84 atoms): 800 s on 16 vCPUs (AMD EPYC).", "PBEsol relaxation of the bulk, in our DFT code (3 atoms): 99 s on 16 vCPUs (AMD EPYC).", "PBEsol single points of the bicrystal and the perfect crystal, in our DFT code (84 atoms): 273 s on 16 vCPUs (AMD EPYC).", "PBEsol single point of the cleaved cell, in our DFT code (84 atoms): 408 s on 16 vCPUs (AMD EPYC).", "RPBE relaxation of the bulk, in our DFT code (3 atoms): 151 s on 16 vCPUs (AMD EPYC).", "RPBE single points of the bicrystal and the perfect crystal, in our DFT code (84 atoms): 245 s on 16 vCPUs (AMD EPYC).", "RPBE single point of the cleaved cell, in our DFT code (84 atoms): 434 s on 16 vCPUs (AMD EPYC).", "r²SCAN single points of the bicrystal and the perfect crystal, in our DFT code, 2 runs (168 atoms): 706 to 983 s each on 32 vCPUs (AMD EPYC, Intel Xeon)."]}